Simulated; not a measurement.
{"formula": "BaSc2(P2O7)2", "space_group": "P-1", "property": "elastic stiffness", "method": {"name": "r²SCAN, from the stresses under strains of about 1% with the atoms relaxed, at 0 K", "program": "dft", "known_error": "In our tests of r²SCAN on semiconductors and insulators without moments, the bulk modulus was typically 6% from the measured one (167 crystals), and the shear modulus 4%, mostly too high (57)."}, "notes": ["The constants are the independent ones, in Voigt's notation, with x along a and y in the plane of a and b.", "The first three moduli are a polycrystal's, as Hill's means of Reuss's and Voigt's bounds, and they give the sound speeds and the Debye temperature. The hydrostatic bulk modulus is a single crystal's, in the limit of zero pressure. The minimum conductivity is Cahill's estimate of what vibrations alone would carry in the same solid fully disordered, at high temperature, and isn't the crystal's.", "An elastically stable crystal can still have unstable vibrations.", "The remaining notes are on the crystal's structure and ground state.", "The gap in r²SCAN is typically 20 to 30% too narrow, by our tests."], "values": {"bulk_modulus_GPa": 47.4, "shear_modulus_GPa": 38.2, "young_modulus_GPa": 90.2, "poisson_ratio": 0.18, "elastically_stable": true, "elastic_constants_GPa": {"C11": 135, "C12": 32.3, "C13": 7.8, "C22": 136, "C23": 4.4, "C33": 88.2, "C44": 31.0, "C55": 27.1, "C66": 40.0, "C14": -0.3, "C15": 8.0, "C16": 9.3, "C24": 4.1, "C25": 4.1, "C26": -15.8, "C34": -1.1, "C35": 3.7, "C36": -3.0, "C45": -1.2, "C46": 1.7, "C56": -3.3}, "density_g_per_cm3": 3.15, "hydrostatic_bulk_modulus_GPa": 45.0, "bulk_modulus_bounds_GPa": [45.0, 49.8], "shear_modulus_bounds_GPa": [35.7, 40.6], "universal_anisotropy_index": 0.8, "bulk_over_shear_modulus": 1.24, "young_moduli_along_x_y_z_GPa": [120, 119, 87.1], "linear_compressibilities_along_x_y_z_per_TPa": [5.45, 6.03, 10.8], "longitudinal_sound_speed_km_per_s": 5.59, "transverse_sound_speed_km_per_s": 3.48, "mean_sound_speed_km_per_s": 3.84, "debye_temperature_K": 469, "minimum_lattice_thermal_conductivity_W_per_m_K": 1.2}, "structure": {"cell": {"a": 6.342, "b": 6.43, "c": 8.031, "alpha": 95.88, "beta": 100.57, "gamma": 107.18}, "sites": [["Ba", "1a", 0, 0, 0], ["Sc", "2i", 0.3784, 0.6961, 0.2279], ["P", "2i", 0.1865, 0.4703, 0.8099], ["P", "2i", 0.4734, 0.2476, 0.3324], ["O", "2i", 0.0573, 0.6689, 0.2638], ["O", "2i", 0.2161, 0.6459, 0.9625], ["O", "2i", 0.2732, 0.5992, 0.6623], ["O", "2i", 0.3094, 0.3569, 0.244], ["O", "2i", 0.326, 0.3168, 0.851], ["O", "2i", 0.4287, 0.0276, 0.2184], ["O", "2i", 0.4661, 0.2311, 0.5163]], "relaxed_in": "r²SCAN", "starting_structure": "a guess, made by putting other elements into another crystal's structure, and relaxing or resizing it with learned potentials"}, "ground_state": {"method": "r²SCAN", "program": "dft", "energy_above_hull_meV_per_atom": 0, "magnetic_order": "none"}, "run_times": {"this_property": ["r²SCAN relaxation in a fixed cell for the elastic constants, 13 runs (21 atoms, 75 k-points): from 20 s (3 steps) to 56 s (6 steps) on 16 vCPUs (AMD EPYC), summing to 6.6 min."]}}